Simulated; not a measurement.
{"formula": "Fr3CuF6", "space_group": "P-1", "property": "refractive index and optical absorption", "method": {"name": "r²SCAN by independent particles, moved to HSE06's gap, without excitons, local fields, phonons or spin–orbit coupling", "program": "dft", "known_error": "We have no test on magnets, and in our tests on 54 other crystals with direct gaps over 1.2 eV, it missed the refractive index measured below the gap by 3% on average."}, "notes": ["In a magnet one shift for all transitions is crude, and those within an ion's own shell, which colour many such crystals, are missing.", "Spin–orbit coupling, which is left out, narrows the band gap by an estimated 0.13 eV, and may move the onsets by as much.", "The onsets share the error of HSE06's gap. In our tests on 44 magnetic insulators of 3d metals, HSE06 missed the measured gap, mostly an edge of absorption, by 0.7 eV on average, and was usually too wide.", "The remaining notes are on the crystal's structure and ground state.", "Nearly all the compounds of Fr from which the hull is built are copies of like elements' compounds, so a missing competing phase is likelier than usual.", "With spin–orbit coupling a gap in r²SCAN is usually too narrow, so it needn't be nearer the real one than the gap without.", "r²SCAN can choose the wrong magnetic order, or give one to a crystal that really has none."], "caution": "The crystal's structure or ground state is in some doubt; see the notes after the results.", "values": {"refractive_index_at_long_wavelengths": 1.63, "electronic_permittivity": 2.65, "refractive_index_at_589_nm": 1.66, "birefringence_at_long_wavelengths": 0.001, "birefringence_at_589_nm": 0.001, "abbe_number": 28, "onset_of_direct_absorption_at_1_per_μm_eV": 4.13, "onset_above_band_gap_eV": 0.0, "onset_of_direct_absorption_at_10_per_μm_eV": 4.13, "direct_absorption_at_589_nm_per_μm": 0, "efficiency_of_an_ideal_solar_cell_0.5_μm_thick_by_direct_absorption_percent": 0.0}, "structure": {"cell": {"a": 6.684, "b": 6.698, "c": 6.721, "alpha": 60.65, "beta": 60.5, "gamma": 60.4}, "sites": [["Fr", "1a", 0, 0, 0], ["Fr", "2i", 0.2493, 0.2514, 0.2527], ["Cu", "1h", 0.5, 0.5, 0.5], ["F", "2i", 0.2795, 0.7058, 0.322], ["F", "2i", 0.3021, 0.6707, 0.7271], ["F", "2i", 0.3201, 0.2814, 0.6871]], "relaxed_in": "r²SCAN", "starting_structure": "a guess, made by putting other elements into another crystal's structure, with its cell estimated from like compounds, by learned potentials and a fit to DFT's volumes"}, "ground_state": {"method": "r²SCAN", "program": "dft", "energy_above_hull_meV_per_atom": 0, "magnetic_order": "antiferromagnetic"}, "notes_on_the_results": {"notes": ["Every transition is moved up by 1.86 eV, which makes the least direct gap 4.13 eV, as in HSE06. That is also its band gap.", "The transition across r²SCAN's least direct gap is weak: its Kane energy 2|p|²/m is 0.18 eV, as a mean over polarisations. Several states lie at each end, and the Kane energy is summed over those at one end. The first transition at that point whose mean Kane energy is 1 eV or more lies 2.26 eV higher. But absorption is strong just above that gap, so the transition across the least direct gap doesn't describe the edge.", "Up to 11 eV, the mean ε₂, smoothed by 0.1 eV, has peaks of 3.5 at 5.1 eV and 3.5 at 6.3 eV.", "The remaining notes are on the crystal's structure and ground state.", "Without a U, the gap in r²SCAN of a compound with moments on an open d shell can be several times too narrow."]}, "run_times": {"this_property": ["HSE06 single point with band energies (20 atoms, 12 k-points, bands at 4 k-points, spin-polarised): 47 s on 32 vCPUs (Intel Xeon).", "r²SCAN single point with independent-particle optics, 2 runs (20 atoms, 108 k-points, spin-polarised): 64 s (1 k-point for the optics, 33 empty bands) and 30 min (82 empty bands, k·p interpolation between the k-points) on 16 vCPUs (Intel Xeon).", "Together these used 8.7 vCPU-hours."]}}